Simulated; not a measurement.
{"material": "amorphous Al₆₃Si₃₇ oxynitride with 29% N", "family": "silicate, aluminate and oxynitride glasses", "design": {"Al": 63, "Mg": 0, "Sr": 0, "La": 0, "Y": 0, "Sc": 0, "Ta": 0, "Ti": 0, "nitrogen": 29}, "nominal_atomic_percent": {"Al": 25.49, "Si": 14.97, "O": 42.27, "N": 17.27}, "method": "One small cell of this glass, which a learned potential quenched from the melt. r²SCAN in the DFT code relaxed the atoms without spin, in a cell whose volume the potential had set, and HSE06 was run on the result. A gap lies between a cell's highest filled and lowest empty levels at Γ, so tail and defect states count. The formation energy is from the elements' crystals and O₂ and N₂ molecules, with no correction. The quench is many orders of magnitude faster than any real melt's, and the glass has no hydrogen or pores, so a deposited film may be denser or lighter. This composition may crystallise, unmix or lose nitrogen when it is really melted.", "check_against_measurements": "None of these values has been checked against measurements.", "atoms_in_the_cell": {"Al": 20, "N": 14, "O": 33, "Si": 12}, "shows_crystalline_order": false, "formation_energy_ev_per_atom": -2.418, "r2scan_gap_ev": 3.309, "hse06_gap_ev": 4.212, "relaxation": {"converged": true, "steps": 6, "energy_change_ev": -0.054, "largest_force_left_ev_per_angstrom": 0.014}, "structure_from_the_learned_potential": {"cubic_cell_side_angstrom": 9.771, "positions_angstrom": {"Al": [[7.779, 3.814, 8.326], [6.12, 0.995, 7.088], [0.543, 1.719, 1.676], [6.01, 5.28, 5.72], [7.517, 0.539, 3.138], [3.99, 1.472, 2.201], [2.371, 0.215, 0.135], [5.208, 9.456, 4.233], [5.43, 5.424, 8.971], [7.763, 8.801, 7.98], [6.975, 7.007, 3.496], [3.279, 9.641, 6.398], [0.584, 4.328, 0.479], [4.315, 3.41, 6.66], [1.727, 7.29, 9.515], [4.415, 7.298, 1.33], [0.131, 1.853, 8.355], [4.46, 8.496, 8.4], [7.562, 3.822, 1.288], [5.637, 2.965, 3.609]], "N": [[4.669, 5.213, 7.165], [0.273, 1.689, 6.539], [8.88, 0.503, 1.833], [7.966, 8.118, 9.735], [3.579, 5.918, 2.263], [8.445, 6.702, 2.322], [2.751, 5.862, 5.177], [5.598, 1.153, 3.136], [4.546, 4.135, 0.189], [2.263, 0.708, 2.147], [7.28, 5.263, 0.014], [3.771, 8.336, 3.522], [2.167, 0.417, 4.926], [3.908, 7.924, 6.707]], "O": [[7.648, 0.092, 6.45], [5.014, 7.058, 9.356], [9.525, 3.626, 8.74], [5.323, 6.301, 4.355], [4.357, 1.411, 0.475], [2.868, 2.499, 6.478], [8.573, 7.455, 7.119], [6.837, 8.758, 3.878], [0.829, 5.476, 3.355], [8.772, 0.498, 8.781], [6.114, 7.129, 1.835], [0.829, 8.801, 0.053], [3.115, 0.067, 8.218], [5.45, 3.586, 5.261], [7.552, 6.169, 4.996], [5.101, 2.353, 7.888], [1.124, 8.059, 2.986], [0.164, 5.378, 5.937], [1.369, 3.337, 4.61], [2.216, 6.357, 8.109], [0.811, 6.163, 0.828], [4.923, 0.512, 5.825], [8.184, 1.586, 4.417], [6.77, 3.925, 2.782], [5.997, 9.401, 8.234], [9.303, 3.329, 1.519], [7.513, 2.395, 7.058], [7.467, 5.0, 7.014], [4.02, 3.216, 2.73], [1.201, 1.598, 9.721], [2.086, 3.813, 1.136], [6.833, 2.741, 9.71], [3.166, 8.273, 0.425]], "Si": [[9.016, 9.35, 0.413], [3.316, 6.374, 6.834], [3.755, 6.573, 3.869], [1.632, 1.981, 5.544], [3.544, 4.354, 1.577], [5.163, 2.62, 9.524], [0.335, 6.706, 2.44], [8.534, 6.096, 6.307], [2.233, 9.263, 3.421], [1.295, 4.976, 4.812], [8.459, 1.465, 5.995], [7.509, 6.795, 0.872]]}}, "structure_relaxed_by_dft": {"cubic_cell_side_angstrom": 9.771, "positions_angstrom": {"Al": [[7.794, 3.806, 8.317], [6.12, 0.986, 7.095], [0.53, 1.723, 1.66], [6.009, 5.286, 5.711], [7.521, 0.539, 3.127], [3.985, 1.482, 2.208], [2.378, 0.216, 0.135], [5.221, 9.463, 4.24], [5.434, 5.422, 8.975], [7.77, 8.797, 7.97], [6.97, 7.015, 3.495], [3.285, 9.612, 6.39], [0.585, 4.331, 0.47], [4.307, 3.418, 6.658], [1.725, 7.295, 9.517], [4.418, 7.291, 1.326], [0.146, 1.845, 8.345], [4.456, 8.493, 8.408], [7.55, 3.835, 1.289], [5.626, 2.968, 3.614]], "N": [[4.669, 5.214, 7.176], [0.27, 1.687, 6.529], [8.88, 0.497, 1.82], [7.966, 8.112, 9.719], [3.584, 5.924, 2.268], [8.447, 6.733, 2.33], [2.74, 5.859, 5.187], [5.589, 1.158, 3.139], [4.567, 4.141, 0.212], [2.265, 0.702, 2.138], [7.282, 5.263, 0.027], [3.775, 8.346, 3.539], [2.173, 0.421, 4.921], [3.927, 7.91, 6.714]], "O": [[7.635, 0.086, 6.444], [5.016, 7.05, 9.358], [9.535, 3.619, 8.719], [5.309, 6.305, 4.351], [4.372, 1.42, 0.488], [2.851, 2.525, 6.484], [8.588, 7.44, 7.115], [6.841, 8.765, 3.881], [0.794, 5.48, 3.373], [8.788, 0.486, 8.767], [6.116, 7.137, 1.835], [0.832, 8.804, 0.06], [3.114, 0.059, 8.212], [5.445, 3.594, 5.264], [7.546, 6.165, 4.996], [5.101, 2.36, 7.889], [1.131, 8.057, 2.985], [0.157, 5.355, 5.952], [1.356, 3.33, 4.605], [2.22, 6.345, 8.123], [0.813, 6.17, 0.842], [4.92, 0.513, 5.832], [8.179, 1.586, 4.416], [6.753, 3.908, 2.77], [5.999, 9.397, 8.242], [9.302, 3.335, 1.51], [7.517, 2.387, 7.056], [7.453, 5.002, 7.02], [4.004, 3.218, 2.733], [1.212, 1.602, 9.715], [2.088, 3.821, 1.127], [6.846, 2.744, 9.688], [3.183, 8.281, 0.421]], "Si": [[9.01, 9.344, 0.399], [3.317, 6.37, 6.842], [3.74, 6.579, 3.876], [1.633, 1.985, 5.544], [3.544, 4.356, 1.587], [5.17, 2.627, 9.525], [0.337, 6.712, 2.446], [8.525, 6.085, 6.305], [2.239, 9.263, 3.422], [1.281, 4.968, 4.816], [8.459, 1.45, 5.99], [7.516, 6.801, 0.876]]}}, "run_times": ["a learned potential's quench at 7 K/ps in LAMMPS, 4 melts to a run, 4 runs (398 to 403 atoms): 4,226 to 6,659 s each on 4 vCPUs (AMD EPYC).", "a learned potential's quench of 6 small cells in LAMMPS (79 atoms): 363 s on 4 vCPUs (AMD EPYC).", "r²SCAN relaxation, 6 runs (77 to 79 atoms): 10 to 27 s each on 16 vCPUs (AMD EPYC, Intel Xeon).", "r²SCAN single point, 6 runs (77 to 79 atoms): 7 to 9 s each on 16 vCPUs (AMD EPYC, Intel Xeon).", "HSE06 single point, 6 runs (77 to 79 atoms): 11 to 22 s each on 16 vCPUs (AMD EPYC, Intel Xeon)."]}